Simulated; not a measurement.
{"formula": "RaNpS3", "space_group": "Pnma", "property": "orbital make-up of the electronic states", "method": {"name": "r²SCAN+rVV10, with Löwdin's projections of the states", "program": "our DFT code", "known_error": "In our tests on 61 crystals, our DFT code and VASP agreed within 0.05 eV on a centre and 1 point on a share nine times in ten, but another choice of orbitals often changes a share by 10 to 60% of itself, and typically moves a centre by 0.1 eV, or by 0.3 for an early metal's d and 0.7 for a metal's p."}, "notes": ["Our DFT code projects the states on free atoms' orbitals, made orthogonal by Löwdin's method, and our own script averages over energy, so counts and shares are approximate.", "A shell's centre is the mean energy of the middle 80% of its filled states, over all its element's atoms, and its marks are the means around their 10% and 90% points. Its count includes its share of the bonds, so a formally empty shell has one too.", "Energies are from the valence-band top, and states are counted down to −12 eV, or −17 for Np 6d and S 3p. A shell may have gaps between its marks, so its centre is a mean and needn't be a level. Weight in a distant band can pull a mark far out, and the centre too.", "In reality the 5f states of Np are much changed by spin–orbit coupling and by correlation, which are left out, so their figures are only a rough guide.", "The shares of the highest filled and the lowest empty state are means over any states that are degenerate with them. Those within 0.3 eV can differ, since a flatter band nearby can outweigh that state.", "The rest of the states lies in shells that aren't named, such as most elements' outer s, or in no orbital, as between the atoms. Most metals' empty p shells aren't projected on, so their neighbours' counts and shares take in part of that weight.", "The empty d shell of Ra is projected on for the shares, and not for the counts.", "The d shells of Ra and Np are wide enough to take in part of the neighbours' states, so their weight in the filled states can be too high.", "The remaining notes are on the crystal's structure and ground state.", "Nearly all the compounds of Ra from which the hull is built are copies of like elements' compounds, so a missing competing phase is likelier than usual.", "A partly filled 5f shell has several states in r²SCAN, and a calculation can end in one that is up to 0.1 eV per atom above the lowest, with another gap and another ranking of the magnetic orders.", "The ground state's moments on neptunium are the spins alone, without the orbital moments that spin–orbit coupling brings. The real moments on neptunium, and their order, may be quite different, or they may vanish.", "r²SCAN puts the filled 5f levels of neptunium too high and the empty ones too low, so the real gap may be much wider than r²SCAN's.", "With spin–orbit coupling a gap in r²SCAN+rVV10 is usually too narrow, so it needn't be nearer the real one than the gap without.", "r²SCAN+rVV10 can choose the wrong magnetic order, or give one to a crystal that really has none."], "caution": "The crystal's structure or ground state is in some doubt; see the notes after the results.", "structure": {"cell": {"a": 7.413, "b": 10.441, "c": 7.36}, "sites": [["Ra", "4c", 0.0417, 0.25, 0.4909], ["Np", "4a", 0, 0, 0], ["S", "4c", 0.4897, 0.25, 0.5697], ["S", "8d", 0.2119, 0.5369, 0.7121]], "relaxed_in": "r²SCAN+rVV10", "starting_structure": "a guess, made by putting other elements into another crystal's structure, with its cell estimated from like compounds, by learned potentials and a fit to DFT's volumes"}, "values": {"filled_shells": {"Np 6d": {"electrons_per_atom": 2.4, "centre_eV": null, "lower_mark_eV": null, "upper_mark_eV": -2.0}, "Np 5f": {"electrons_per_atom": 3.9, "centre_eV": -0.96, "lower_mark_eV": -2.2, "upper_mark_eV": -0.3}, "S 3p": {"electrons_per_atom": 4.7, "centre_eV": -2.2, "lower_mark_eV": -3.5, "upper_mark_eV": -1.1}}, "shares_within_0.3_eV_of_the_valence_band_top_percent": {"Np 5f": 66, "S 3p": 29, "Ra 6d": 3, "Np 6d": 1, "the rest": 1}, "shares_within_0.3_eV_of_the_conduction_band_bottom_percent": {"Np 5f": 87, "S 3p": 5, "Ra 6d": 3, "Np 6d": 2, "the rest": 2}, "shares_of_the_highest_filled_state_percent": {"Np 5f": 62, "S 3p": 35, "Ra 6d": 1, "the rest": 1}, "shares_of_the_lowest_empty_state_percent": {"Np 5f": 93, "Ra 6d": 6, "the rest": 1}, "other_spins_edge_below_the_valence_band_top_eV": 0.77, "other_spins_edge_above_the_conduction_band_bottom_eV": 0.97, "top_and_bottom_have_opposite_spins": false}, "ground_state": {"method": "r²SCAN+rVV10", "program": "our DFT code", "energy_above_hull_meV_per_atom": 0, "magnetic_order": "ferromagnetic", "kind_of_order_is_decided_in_this_method": false}, "notes_on_the_results": {"notes": ["Part of Np 6d lies far down, among the s bands, which pull its lower mark down to −12.2 eV, and can pull its centre too, which comes out at −4.53 eV, so neither is given as a value.", "The remaining notes are on the crystal's structure and ground state.", "The magnetic order is undecided, since the lowest states are too close to rank with confidence.", "The gap depends on the order: in r²SCAN+rVV10 and on the same k-points, another state, with opposed spins and no net moment, has a gap that is 0.16 eV wider."]}, "run_times": {"this_property": ["Our DFT code, r²SCAN+rVV10 single point with density of states, 2 runs (20 atoms, 48 k-points, 384-point k-mesh for the density of states, spin-polarised): 9.5 to 11 min each on 16 vCPUs (Intel Xeon).", "Of these, the runs added for the analysis of the shells (methods run: r²SCAN+rVV10) used 3.0 vCPU-hours.", "Of these, the runs added for the analysis of the band edges (methods run: r²SCAN+rVV10) used 2.5 vCPU-hours.", "A calculation may also rest on runs that weren't added for it."]}}